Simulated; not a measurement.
{"property": "nucleation of a metal on a surface: a small cluster, flat against heaped", "metal": "Rh", "atoms": 6, "substrate": "Ti(0001)", "series": ["Rh clusters on Ti(0001), by the number of atoms", "Clusters of 6 atoms on Ti(0001), by the metal", "Clusters of 6 Rh atoms, by the substrate"], "slab": "The slab was cut from the bulk crystal, and its lowest 32 atoms are held. Its cell has 64 atoms.", "method": "Plane-wave PAW DFT, with a dipole correction, a 3×3 k-mesh and 0.15 eV of Gaussian smearing, from which the energies are extrapolated to none. PBEsol (cutoff 420 eV) chose the structures. r²SCAN+rVV10 (450 eV) and RPBE (420 eV) relaxed those again wherever they give a value, with no wider search. Each of these has its own lattice constant, with r²SCAN+rVV10's c/a. In the DFT code each final energy had a search for lower electronic states with collinear spins, which doesn't try every magnetic order. There is no spin–orbit, zero-point or thermal term, and no vibrations were calculated. The free atom is in each method's lowest state, which needn't be the real atom's.", "search": "The learned potentials PET-MAD-S v1.6.0 and PET-OMat-S v1.0.0 (with D3) relaxed 236 random, grown and altered starts, and any that split or came within 4.3 Å of its periodic image was dropped. PBEsol at 420 eV on a 2×2 k-mesh shifted off Γ began to relax 12 of their low structures, and went on with 6, of which 2 had the full settings. A potential also chose some of the relaxations' steps, but every structure here ends on DFT's own forces (at most 0.06 eV/Å, or 0.08 in the other relaxed methods).", "definitions": "A cluster is heaped if an atom sits on top of others, or stands over 1.2 Å above one and clearly further from the slab, so an upright one counts. Any other is called flat, and can be tilted, puckered or even three-dimensional. Either may be a saddle. One under which a bond of the slab has parted counts apart, as reacted. Reactions, alloying and defects weren't searched for. But for their difference, the energies are of the lower of flat and heaped, and a positive binding is a gain.", "known_errors": "This method missed our own marks against measurements. In r²SCAN+rVV10, dimers' binding on metals had a median error of 47% (0.09 eV; always guessing the measured median gives 34%), too strong in 6 of 14, with the right sign in 10 of 11 changes over 0.1 eV. Lone atoms' binding, nearly all on metals, had a median error of 26% (0.53 eV; always guessing the measured median gives 15%), too strong in 21 of 26, with the right sign in 48 of 62 changes over 0.1 eV. Whether the flat cluster of six is the lower gave the observed wetting in 50 of 59 pairs, and wrongly said 'wets' in 9 and 'does not wet' in 0, while guessing that metals alone are wetted gets 50. No nitride, silica or passivated face was among these. A search of twice the effort from another seed, on 25 random pairs of this sort, ended over 0.1 eV lower for 8 of 129 structures and as much higher for 1 (by at most 1.2 eV, or 11% of that one's binding against free atoms). It found 6 forms that the first hadn't, and missed 3. With a denser mesh (and a metal one layer thicker) or a wider sheet, the binding per atom of 12 clusters of four against free atoms moved by at most 0.09 eV (2%). Heaped less flat moved by at most 0.11 eV (10% of its mean size), but for one case whose new search missed the lowest heap, by 2.0 eV.", "doubts": ["Some of these results are doubtful; see the notes after them."], "energies_eV": {"binding per atom, against lone adatoms": {"PBEsol": -0.05, "r²SCAN+rVV10": 0.28, "RPBE": -0.04}, "binding of the last atom, against a lone adatom": {"PBEsol": -0.02, "r²SCAN+rVV10": 0.42, "RPBE": 0.03}, "energy per atom over the bulk metal": {"PBEsol": -0.94, "r²SCAN+rVV10": -0.8, "RPBE": -1.13}, "binding per atom, against free atoms": {"PBEsol": 7.61, "r²SCAN+rVV10": 6.59, "RPBE": 6.12}, "binding against two clusters, of 4 and 2 atoms": {"PBEsol": 0.0, "r²SCAN+rVV10": 0.35, "RPBE": -0.06}, "binding against two clusters, of 3 and 3 atoms": {"PBEsol": -0.01, "r²SCAN+rVV10": 0.4, "RPBE": 0.02}}, "agreement_on_the_sign": {"binding per atom, against lone adatoms": "the methods disagree"}, "forms_not_found": {"heaped": "Of the heaped structures that PBEsol followed, 2 became flat."}, "structures_in_PBEsol": {"surface_cell_ang": [[11.6, 0.0], [5.8, 10.05]], "flat": {"shape": "planar", "raised_atoms": 0, "distances_between_neighbours_ang": [2.75, 2.75, 2.75, 2.77, 2.77, 2.78], "each_atom's_nearest_in_the_slab_ang": ["Ti 2.37, Ti 2.46, Ti 2.49", "Ti 2.36, Ti 2.37, Ti 2.45", "Ti 2.36, Ti 2.37, Ti 2.45", "Ti 2.36, Ti 2.37, Ti 2.45", "Ti 2.37, Ti 2.46, Ti 2.49", "Ti 2.37, Ti 2.46, Ti 2.49"], "heights_over_the_clean_slab's_highest_atom_but_H_ang": [1.72, 1.67, 1.67, 1.67, 1.72, 1.72], "largest_move_of_a_slab_atom_but_H_ang": 0.34, "atoms'_Hirshfeld_moments_muB": [0.0, 0.0, 0.0, 0.0, 0.0, 0.0], "moment_of_the_cell_muB": 11.0, "work_function_eV": 4.42, "binding_within_the_cluster_lifted_off_and_frozen_eV": 12.06, "binding_of_that_frozen_cluster_to_the_slab_eV": 33.62, "distance_to_its_periodic_image_ang": 5.2, "atoms_from_its_middle_ang": ["Rh 1.57 -0.30 0.02", "Rh 4.28 -0.76 -0.02", "Rh -1.49 4.09 -0.02", "Rh -2.79 -3.33 -0.02", "Rh -1.05 -1.21 0.02", "Rh -0.53 1.51 0.02"], "nearest_slab_atoms_ang": ["Ti 4.33 -2.50 -1.61", "Ti -4.33 -2.50 -1.61", "Ti 0.00 5.00 -1.61", "Ti -2.90 5.04 -1.67", "Ti -1.52 2.50 -1.89", "Ti -2.91 -5.03 -1.66", "Ti 5.82 0.00 -1.66", "Ti 2.92 0.07 -1.89", "Ti -1.40 -2.56 -1.89", "Ti 0.00 0.00 -1.85", "Ti -2.75 -0.09 -1.40", "Ti 1.30 2.43 -1.40", "Ti 1.45 -2.34 -1.40"]}}, "lone_adatom": {"binding_against_the_free_atom_eV": {"PBEsol": 7.66, "r²SCAN+rVV10": 6.31, "RPBE": 6.16}, "in_PBEsol": {"each_atom's_nearest_in_the_slab_ang": ["Ti 2.37, Ti 2.37, Ti 2.37"], "heights_over_the_clean_slab's_highest_atom_but_H_ang": [1.61], "largest_move_of_a_slab_atom_but_H_ang": 0.13, "atoms'_Hirshfeld_moments_muB": [0.0], "moment_of_the_cell_muB": 13.8, "work_function_eV": 4.41}}, "free_atom's_unpaired_electrons": {"PBEsol": 3.0, "r²SCAN+rVV10": 3.0, "RPBE": 3.0}, "bulk_metal_cohesive_energy_eV": {"PBEsol": 6.68, "r²SCAN+rVV10": 5.79, "RPBE": 4.99}, "clean_slab_in_PBEsol": {"work_function_eV": 4.47}, "other_runs": "Those of the lone adatom, the clean slab and the other references are in this pair's record of two atoms, and each smaller cluster's in its own.", "notes_on_the_results": {"doubts": ["Under the lone adatom, the slab's own moment changed by -3 μB in PBEsol.", "With 5 and 6 Rh a learned potential gave a lower structure that came too near its periodic image, such as an endless chain, so a larger cell may hold a lower and longer shape.", "The program questioned the state or energy of the lone adatom in PBEsol (unconfirmed_state), the flat cluster of 5 in PBEsol (unconfirmed_state), the flat cluster in PBEsol (unconfirmed_state) and the clean slab in PBEsol (unconfirmed_state).", "The clean slab is magnetic in PBEsol, r²SCAN+rVV10 and RPBE, which may be an artefact, and the energies there include whatever of that magnetism the metal quenches."]}, "run_times": ["search for a cluster's structures on the learned potential PET-MAD-S v1.6.0 (70 atoms): 534 s on 8 vCPUs (AMD EPYC).", "search for a cluster's structures on the learned potential PET-OMat-S v1.0.0 (70 atoms): 423 s on 8 vCPUs (AMD EPYC).", "PBEsol points of a first look at a cluster (first steps chosen on PET-MAD-S v1.6.0, corrected to them), in the DFT code, 8 runs (70 atoms): 241 to 599 s each on 8 vCPUs (AMD EPYC, Intel Xeon).", "PBEsol points of a first look at a cluster (first steps chosen on PET-OMat-S v1.0.0, corrected to them), in the DFT code, 4 runs (70 atoms): 311 to 423 s each on 8 vCPUs (AMD EPYC, Intel Xeon).", "PBEsol points that relax a cluster (first steps chosen on PET-OMat-S v1.0.0, corrected to them), in the DFT code, 2 runs (70 atoms): 371 to 1,443 s each on 8 vCPUs (Intel Xeon).", "PBEsol points that relax a cluster (first steps chosen on PET-MAD-S v1.6.0, corrected to them), in the DFT code, 2 runs (70 atoms): 87 to 97 s each on 8 vCPUs (AMD EPYC).", "PBEsol points that relax a cluster, with the search for lower states (first steps chosen on PET-OMat-S v1.0.0, corrected to them), in the DFT code (70 atoms): 2,869 s on 16 vCPUs (Intel Xeon).", "PBEsol points that relax a cluster, with the search for lower states (first steps chosen on PET-MAD-S v1.6.0, corrected to them), in the DFT code (70 atoms): 2,241 s on 16 vCPUs (AMD EPYC).", "r²SCAN+rVV10 points that relax a cluster, with the search for lower states (first steps chosen on PET-OMat-S v1.0.0, corrected to them), in the DFT code (70 atoms): 777 s on 16 vCPUs (AMD EPYC).", "RPBE points that relax a cluster, with the search for lower states (first steps chosen on PET-OMat-S v1.0.0, corrected to them), in the DFT code (70 atoms): 510 s on 16 vCPUs (Intel Xeon).", "PBEsol single points of a cluster lifted off its slab, with the search for lower states, in the DFT code (6 atoms): 170 s on 8 vCPUs (AMD EPYC)."]}